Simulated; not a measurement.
{"property": "how strain changes a point defect's energies", "host": "zinc-blende GaAs", "formula": "GaAs", "defect": "Be on a site of Ga paired with an interstitial Li", "symbol": "Be_Ga–Li_i", "method": "Plane-wave PAW DFT, in a supercell of 256 sites with one k-point away from Γ, Gaussian smearing of 0.01 eV and no symmetry, at 0 K and without vibrations, dispersion or spin–orbit coupling. Each charge starts from its own lowest site, structure and spin, which a search of many sites, rebonded shapes and random moves had found in r²SCAN and HSE06, without strain and with an older build. HSE06 relaxed the atoms to 0.005 eV/Å without strain, and to 0.01 at each strain of the series. DD-r²SCAN and r²SCAN each moved the atoms again, without strain. Each method has its own lattice and elastic constants, and its cutoff's middle is 390 eV in HSE06, 450 eV in DD-r²SCAN and 450 eV in r²SCAN. DD-r²SCAN is a dielectric-dependent global hybrid on r²SCAN, whose 8.6% of exact exchange is the inverse of r²SCAN's optical permittivity. G₀W₀ gives only the slope of the host's gap, on r²SCAN's orbitals and lattice and among 6×6×6 k-points, and warned that its gap or screening isn't converged. Each relaxed cell was searched for lower electronic states. A strained one starts from the unstrained structure and magnetic order, so another form may come lower under strain. Dipoles come from the stress less the perfect supercell's, averaged over the defect's own symmetry.", "known_error": "Against measurements, and as a share of their mean size, HSE06 missed the volumes of 12 dopants in Si, Ge, GaAs and diamond by 20% on average, the pressure shifts of 16 levels in Si, Ge, GaAs and InP by 19%, and the traceless dipoles of 6 defects in Si and diamond by 26%, with every clear sign right. Most of those levels' shifts are largely the band's own. No other host was checked, and so no oxide or nitride.", "definitions": "Strain and stress are positive in tension. The conventional cell's a lies along x and its b in the plane of x and y, and tensors are listed as xx, yy, zz, yz, xz and xy. The elastic dipole is minus the formation energy's slope in the strain, with the atoms' chemical potentials fixed. The relaxation volume is that energy's slope in the pressure, where 1 Å³ is 6.24 meV/GPa. It's the crystal's change of volume at a fixed number of sites. An atom's listed neighbours are only its nearest, and may leave out bonds that are over about a tenth longer. Under biaxial strain the crystal is a film on the named plane with a free face, and under uniaxial stress a bar along the named direction with free sides, both by linear elasticity. Slopes are for the printed orientation under each equivalent plane or direction. The series takes at each sign the one that lowers the energy most, as if the defect could turn.", "notes": [], "host_crystal": {"space_group": "F-43m", "a_b_c_Å": {"HSE06": [5.684, 5.684, 5.684], "DD-r²SCAN": [5.658, 5.658, 5.658], "r²SCAN": [5.668, 5.668, 5.668]}, "volume_per_atom_Å3": {"HSE06": 22.95, "DD-r²SCAN": 22.64, "r²SCAN": 22.76}, "bulk_modulus_GPa": {"HSE06": 72, "DD-r²SCAN": 75, "r²SCAN": 72}, "elastic_constants_in_HSE06_GPa": {"C11": 117, "C12": 50, "C44": 60}, "band_gap_eV": {"HSE06": 1.28, "DD-r²SCAN": 1.4, "r²SCAN": 0.96}, "gap_under_pressure_meV_per_GPa": {"HSE06": 117.0, "DD-r²SCAN": 113.9, "r²SCAN": 110.7, "G₀W₀": 123.9}}, "states": [{"charge": 0, "net_spin_μB": 0, "structure_in_HSE06": {"point_group_within_0.04_Å": "3m", "in_words": "One Li lies between the sites, with 1 Be at 2.40 Å, 3 Ga at 2.61 Å and 3 As at 2.68 Å. One Be has 4 As at 2.24 to 2.35 Å and 1 Li at 2.40 Å, and lies on a site of Ga, which in the perfect crystal has 4 neighbours at a mean 2.46 Å.", "nearest_atoms_Å": ["Li -0.69 0.69 -0.69", "Be 0.69 -0.69 0.69", "As 1.99 -1.99 1.99", "As -0.69 -1.98 -0.69", "As 1.99 0.69 -0.69", "As -0.69 0.69 1.98", "Ga 0.75 2.23 -2.23", "Ga -2.23 2.23 0.75", "Ga -2.23 -0.75 -2.23"]}, "Bader_charges_and_volumes_in_HSE06": "Li +0.86 e and 3.4 Å³; Be +1.52 e and 3.0 Å³; the perfect host's As -0.82 e and 29.4 Å³; the perfect host's Ga +0.82 e and 16.5 Å³", "elastic_dipole_eV": {"HSE06": [-2.9, -2.9, -2.9, 0.3, -0.3, 0.3], "DD-r²SCAN": [-2.5, -2.5, -2.5, 0.3, -0.3, 0.3], "r²SCAN": [-2.4, -2.4, -2.4, 0.2, -0.2, 0.2]}, "relaxation_volume_Å3": {"HSE06": -6.4, "DD-r²SCAN": -5.3, "r²SCAN": -5.4}, "slopes_of_the_formation_energy": {"meV_per_%_of_biaxial_strain": {"(0 0 1), (0 1 0), (1 0 0)": {"HSE06": 33, "DD-r²SCAN": 28, "r²SCAN": 28}}, "meV_per_%_of_strain_under_uniaxial_stress": {"[1 1 0], [1 0 -1], [0 1 1]": {"HSE06": 13, "DD-r²SCAN": 11, "r²SCAN": 11}, "[1 -1 0], [0 1 -1], [1 0 1]": {"HSE06": 19, "DD-r²SCAN": 17, "r²SCAN": 16}}}}], "agreement_of_the_methods": "Each of the defect's volumes and slopes has 3 methods. Of the 4 that aren't close to zero, they agree on every sign, and their range is a median 16% of the largest size.", "series_in_HSE06": {"hydrostatic_pressure": {"volume_change_%": [-1.5, 0.0, 1.5], "pressure_GPa": [1.12, 0.0, -1.04], "band_gap_eV": [1.413, 1.285, 1.158], "charge_0": {"change_in_formation_energy_meV": [-45, 0, 42], "mean_distance_from_Li_to_its_1_nearest_Be_Å": [2.396, 2.405, 2.414], "mean_distance_from_Be_to_its_4_nearest_As_Å": [2.306, 2.321, 2.336]}}, "biaxial_strain_on_(0 0 1)_unless_another_is_named": {"strain_%": [-2.0, -1.0, 0.0, 1.0, 2.0], "stress_GPa": [-2.67, -1.29, 0.0, 1.2, 2.32], "volume_change_per_unit_strain": 1.15, "band_gap_eV": [1.392, 1.342, 1.285, 1.114, 0.947], "charge_0": {"change_in_formation_energy_meV": [-69, -34, 0, 32, 63], "mean_distance_from_Li_to_its_1_nearest_Be_Å": [2.389, 2.397, 2.405, 2.412, 2.419], "mean_distance_from_Be_to_its_4_nearest_As_Å": [2.298, 2.309, 2.321, 2.333, 2.345]}}, "uniaxial_stress_along_[1 1 0]_unless_another_is_named": {"strain_%": [-1.0, 0.0, 1.0], "stress_GPa": [-1.25, 0.0, 1.19], "volume_change_per_unit_strain": 0.56, "band_gap_eV": [1.27, 1.285, 1.2], "charge_0": {"direction": ["[1 -1 0]", null, "[1 1 0]"], "change_in_formation_energy_meV": [-19, 0, 13], "mean_distance_from_Li_to_its_1_nearest_Be_Å": [2.401, 2.405, 2.407], "mean_distance_from_Be_to_its_4_nearest_As_Å": [2.315, 2.321, 2.326]}}}, "run_times": ["HSE06 relaxation and search for lower states of the perfect supercell, in the DFT code (256 atoms): 90 s on one H200.", "HSE06 relaxation and search for lower states, in the DFT code (257 atoms): 100 s on one H100.", "HSE06 relaxations and searches for lower states under strain of the perfect supercell, in the DFT code, 4 runs (256 atoms): 169 to 311 s each on one H200.", "HSE06 relaxations and searches for lower states under strain, in the DFT code (257 atoms): 751 s on one H100.", "DD-r²SCAN relaxation and search for lower states of the perfect supercell, in the DFT code (256 atoms): 122 s on one H200.", "DD-r²SCAN relaxation and search for lower states, in the DFT code (257 atoms): 150 s on one H100.", "r²SCAN relaxation and search for lower states of the perfect supercell, in the DFT code (256 atoms): 281 s on 32 vCPUs (AMD EPYC).", "r²SCAN relaxation and search for lower states, in the DFT code (257 atoms): 576 s on 32 vCPUs (AMD EPYC 9755)."]}